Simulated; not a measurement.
{"series": "Paramagnetic pairs with a vacancy of Si in orthorhombic Si₂N₂O, at the charge -2", "what_changes": "its partner (a small v is a vacancy)", "about": "These values are gathered from the members' own records, and the series may have further members that aren't given here. A pair of members is compared in the methods that have both. The methods disagree on it if two put it in opposite orders, each by more than any stated margin, and it's otherwise too close to tell if one is within that margin. Signs are counted likewise. A percentage is null where the mean size is within the margin. Agreement between methods doesn't show that they're right.", "quantities": [{"quantity": "the principal hyperfine coupling of ¹⁴N, for the shell and along the axis where it's largest in HSE06, in MHz", "methods_and_checks": ["These are calculated by DFT in VASP, in HSE06, a dielectric-dependent PBE0, r²SCAN and PBEsol, all at HSE06's static structure, with no spin–orbit coupling. Even in the hybrids, a small isotropic part can be off by tens of per cent or more for that reason, as each record's tests on radicals show. Each cell has one k-point. For the same spin density a coupling goes as 1/S. Against measured couplings, HSE06's median error in size was 7% for nuclei other than transition-metal guests' own, which passed our check, and 39% for those, which missed it: d³ and d⁵ ions were too small, and the d⁷ and d⁸ ions of Co, Ni and Cu too large."], "members": [{"member": "F_O, S = 1/2", "HSE06": 126.0, "DD-PBE0": 130.0, "r²SCAN": 140.0, "PBEsol": 96.1}, {"member": "H_i, S = 1/2", "HSE06": 114.0, "DD-PBE0": 117.0, "r²SCAN": 132.0, "PBEsol": 89.2}, {"member": "O_N, S = 1/2", "HSE06": 105.0, "DD-PBE0": 111.0, "r²SCAN": 118.0, "PBEsol": 79.2}], "agreement": {"margin": 1.0, "all methods": {"on_each_member's_sign": {"agree": 3, "disagree": 0}, "on_each_pair's_order": {"agree": 3, "disagree": 0}}, "DD-PBE0 against HSE06": {"on_each_member's_sign": {"agree": 3, "disagree": 0}, "on_each_pair's_order": {"agree": 3, "disagree": 0}, "mean_difference": 4.33, "mean_absolute_difference_as_percent_of_the_mean_size": 3.8, "mean_absolute_difference_in_changes_between_members_as_percent_of_their_mean_size": 14.3}, "r²SCAN against HSE06": {"on_each_member's_sign": {"agree": 3, "disagree": 0}, "on_each_pair's_order": {"agree": 3, "disagree": 0}, "mean_difference": 15.0, "mean_absolute_difference_as_percent_of_the_mean_size": 13.0, "mean_absolute_difference_in_changes_between_members_as_percent_of_their_mean_size": 23.8}, "PBEsol against HSE06": {"on_each_member's_sign": {"agree": 3, "disagree": 0}, "on_each_pair's_order": {"agree": 3, "disagree": 0}, "mean_difference": -26.8, "mean_absolute_difference_as_percent_of_the_mean_size": 23.3, "mean_absolute_difference_in_changes_between_members_as_percent_of_their_mean_size": 24.3}}}, {"quantity": "the principal hyperfine coupling of ¹⁷O, for the shell and along the axis where it's largest in HSE06, in MHz", "methods_and_checks": ["These are calculated by DFT in VASP, in HSE06, a dielectric-dependent PBE0, r²SCAN and PBEsol, all at HSE06's static structure, with no spin–orbit coupling. Even in the hybrids, a small isotropic part can be off by tens of per cent or more for that reason, as each record's tests on radicals show. Each cell has one k-point. For the same spin density a coupling goes as 1/S. Against measured couplings, HSE06's median error in size was 7% for nuclei other than transition-metal guests' own, which passed our check, and 39% for those, which missed it: d³ and d⁵ ions were too small, and the d⁷ and d⁸ ions of Co, Ni and Cu too large."], "members": [{"member": "F_O, S = 1/2", "HSE06": 3.72, "DD-PBE0": 3.78, "r²SCAN": 3.99, "PBEsol": 3.6}, {"member": "H_i, S = 1/2", "HSE06": -6.29, "DD-PBE0": -6.37, "r²SCAN": -6.56, "PBEsol": -5.14}, {"member": "O_N, S = 1/2", "HSE06": -6.34, "DD-PBE0": -6.68, "r²SCAN": -6.71, "PBEsol": -6.08}], "agreement": {"margin": 1.0, "all methods": {"on_each_member's_sign": {"agree": 3, "disagree": 0}, "on_each_pair's_order": {"agree": 2, "disagree": 0, "too_close_to_tell": 1}}, "DD-PBE0 against HSE06": {"on_each_member's_sign": {"agree": 3, "disagree": 0}, "on_each_pair's_order": {"agree": 2, "disagree": 0, "too_close_to_tell": 1}, "mean_difference": -0.12, "mean_absolute_difference_as_percent_of_the_mean_size": 2.9, "mean_absolute_difference_in_changes_between_members_as_percent_of_their_mean_size": 4.0}, "r²SCAN against HSE06": {"on_each_member's_sign": {"agree": 3, "disagree": 0}, "on_each_pair's_order": {"agree": 2, "disagree": 0, "too_close_to_tell": 1}, "mean_difference": -0.123, "mean_absolute_difference_as_percent_of_the_mean_size": 5.6, "mean_absolute_difference_in_changes_between_members_as_percent_of_their_mean_size": 6.4}, "PBEsol against HSE06": {"on_each_member's_sign": {"agree": 3, "disagree": 0}, "on_each_pair's_order": {"agree": 2, "disagree": 0, "too_close_to_tell": 1}, "mean_difference": 0.43, "mean_absolute_difference_as_percent_of_the_mean_size": 9.4, "mean_absolute_difference_in_changes_between_members_as_percent_of_their_mean_size": 12.6}}}, {"quantity": "the principal hyperfine coupling of ²⁹Si, for the shell and along the axis where it's largest in HSE06, in MHz", "methods_and_checks": ["These are calculated by DFT in VASP, in HSE06, a dielectric-dependent PBE0, r²SCAN and PBEsol, all at HSE06's static structure, with no spin–orbit coupling. Even in the hybrids, a small isotropic part can be off by tens of per cent or more for that reason, as each record's tests on radicals show. Each cell has one k-point. For the same spin density a coupling goes as 1/S. Against measured couplings, HSE06's median error in size was 7% for nuclei other than transition-metal guests' own, which passed our check, and 39% for those, which missed it: d³ and d⁵ ions were too small, and the d⁷ and d⁸ ions of Co, Ni and Cu too large."], "members": [{"member": "F_O, S = 1/2", "HSE06": 34.8, "DD-PBE0": 36.7, "r²SCAN": 35.0, "PBEsol": 25.2}, {"member": "H_i, S = 1/2", "HSE06": 37.9, "DD-PBE0": 39.7, "r²SCAN": 37.8, "PBEsol": 29.0}, {"member": "O_N, S = 1/2", "HSE06": 27.8, "DD-PBE0": 30.0, "r²SCAN": 28.3, "PBEsol": 19.0}], "agreement": {"margin": 1.0, "all methods": {"on_each_member's_sign": {"agree": 3, "disagree": 0}, "on_each_pair's_order": {"agree": 3, "disagree": 0}}, "DD-PBE0 against HSE06": {"on_each_member's_sign": {"agree": 3, "disagree": 0}, "on_each_pair's_order": {"agree": 3, "disagree": 0}, "mean_difference": 1.97, "mean_absolute_difference_as_percent_of_the_mean_size": 5.9, "mean_absolute_difference_in_changes_between_members_as_percent_of_their_mean_size": 4.0}, "r²SCAN against HSE06": {"on_each_member's_sign": {"agree": 3, "disagree": 0}, "on_each_pair's_order": {"agree": 3, "disagree": 0}, "mean_difference": 0.2, "mean_absolute_difference_as_percent_of_the_mean_size": 0.8, "mean_absolute_difference_in_changes_between_members_as_percent_of_their_mean_size": 5.9}, "PBEsol against HSE06": {"on_each_member's_sign": {"agree": 3, "disagree": 0}, "on_each_pair's_order": {"agree": 3, "disagree": 0}, "mean_difference": -9.1, "mean_absolute_difference_as_percent_of_the_mean_size": 27.2, "mean_absolute_difference_in_changes_between_members_as_percent_of_their_mean_size": 7.9}}}]}